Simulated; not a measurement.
{"material": "P-3m1 La₂O₃(0001) on Pnma SrIn₂O₄(001)", "family": "junctions of semiconductors and insulators", "design": {"substrate": "SrIn2O4", "film": "La2O3", "fit": 1}, "method": "One abrupt interface between two stoichiometric slabs in vacuum, at 0 K, with the film strained to the substrate. Indices are on the axes of each space group's standard setting. Each crystal was relaxed beforehand in r²SCAN+rVV10 in VASP. The learned potential PET-MAD ranked its faces and endings, and with D3 chose the arrangement, and but for magnetic metals and some other magnets set the film's thinning and inner displacements and each slab's far face, which DFT holds as they are. r²SCAN+rVV10 in our DFT code (PAW, 480 eV, dipole correction) relaxed up to 6 Å on each side of the interface, and the same atoms of each slab alone, for up to three pairs of endings. The values are those of the pair with the highest work of separation less the cost of its two cuts, which is the potential's less what the bare slabs gain in DFT. Band edges are those of the unstrained bulk crystals in HSE06, plus any spin–orbit shift from r²SCAN in VASP, lined up by the atoms' potentials in each slab's middle, and followed to the interface along any field there.", "check_against_measurements": {"summary": "The valence offsets were compared with published measurements on 103 pairs, whatever face was measured, and the conduction offsets on 40, many of them derived from measured gaps. They were 0.91 and 0.93 eV off (root mean square). Half of the valence offsets were within 0.38 eV, but 19 missed by over 1 eV, and the worst by 3.9 eV. Sorted afterwards, those with a face that is said to be made neutral by a partly filled plane, or with a warning of a field, did no better than predicting no change, and those with a gap of over 6 eV were about 1.2 eV off. The work and the dipole are unchecked. About a fifth of the library was added after this comparison: most of its magnets, ordered alloys and semimetals, every crystal of over 24 atoms, and those with Pr, Nd or a noble gas.", "properties": {"valence offset": {"bar": "missed, with a mean error in a change of 0.92 eV, against a bar of 0.35 and 1.76 for predicting no change", "least_change_taken_as_resolved": "0.95 eV"}, "conduction offset": {"bar": "missed, with a mean error in a change of 0.70 eV, against a bar of 0.35 and 1.42 for predicting no change", "least_change_taken_as_resolved": "0.95 eV"}}}, "warnings": ["Only those faces of SrIn₂O₄ that have small cells were tried, so it may have one of lower energy.", "Nothing tests how far the two crystals would react in time, or whether this interface could be grown. Other faces, endings or oxygen contents can give very different values."], "substrate": {"formula": "SrIn2O4", "space_group": "Pnma", "lattice_lengths_A": [9.829, 3.275, 11.516], "face": "(001)", "cells_in_the_ending": 1, "outer_planes_before_relaxing": "O, SrO at 0.7 Å, In₂ at 1.3 Å, O at 1.6 Å", "on_the_relaxed_bare_face": "each element's outermost atom lies at a depth of 0.0 Å for O, 0.7 Å for Sr and 1.0 Å for In", "hse06_gap_eV": 3.49, "r2scan_rvv10_gap_without_spin_orbit_coupling_eV": 2.58, "spin_orbit_coupling_included": true, "bare_ionisation_energy_eV": 6.8, "bare_electron_affinity_eV": 3.31}, "film": {"formula": "La2O3", "space_group": "P-3m1", "lattice_lengths_A": [3.924, 3.924, 6.077], "face": "(0001)", "cells_in_the_ending": 1, "outer_planes_before_relaxing": "O, La at 0.7 Å, O at 2.1 Å", "on_the_relaxed_bare_face": "each element's outermost atom lies at a depth of 0.0 Å for O and 0.7 Å for La", "note": "The lattice lengths are the unstrained crystal's, and the bare levels the strained film's.", "hse06_gap_eV": 5.27, "r2scan_rvv10_gap_without_spin_orbit_coupling_eV": 4.18, "spin_orbit_coupling_included": true, "bare_ionisation_energy_eV": 6.55, "bare_electron_affinity_eV": 1.27}, "fit": "5 cells of La₂O₃(0001) on 2 of SrIn₂O₄(001), with [1-100] along [010], in 64.4 Å² and 187 atoms; the film is strained by +0.2% and −3.6% in the plane and +2.4% along its normal", "values": {"valence_offset_eV": 0.85, "conduction_offset_eV": 2.64, "work_of_separation_J_per_m2": 1.27, "shortest_distance_across_A": 2.16, "interface_dipole_eV": 0.6, "alignment": "staggered (type II), with the lower conduction edge in SrIn₂O₄ and the higher valence edge in La₂O₃"}, "standard_errors": {}, "definitions": {"valence_offset_eV": "The film's valence edge less the substrate's.", "conduction_offset_eV": "The film's conduction edge less the substrate's.", "work_of_separation_J_per_m2": "The energy to part the interface into two relaxed slabs, with the film still strained.", "shortest_distance_across_A": "The shortest distance between an atom of the substrate and one of the film.", "interface_dipole_eV": "How far joining raises the film's levels against the substrate's, from where a common vacuum level puts them."}, "search": ["the learned potential PET-MAD, with D3's dispersion, relaxed 32 placings, and has a work of separation of 1.47 J/m² for this one", "SrIn₂O₄ ends, before relaxing and in one cell of its face, in O, SrO at 0.7 Å, In₂ at 1.3 Å, O at 1.6 Å", "La₂O₃ ends, before relaxing and in one cell of its face, in O, La at 0.7 Å, O at 2.1 Å"], "other_endings": [], "bonding": "shortest distance across 2.16 Å (O–In, the film's atom first); contacts within 1.17 times their covalent radii and 0.7 Å of both atoms' shortest: O–In 1.6 per nm² at 2.16 Å, O–Sr 4.7 per nm² at 2.37–2.94 Å, La–O 7.8 per nm² at 2.51–2.99 Å", "structure": {"cell_A": [[-6.55, 0.0, 0.0], [-3.275, -9.829, 0.0], [0.0, 0.0, 53.76]], "symbols": "O O Sr In In O O O O In In Sr O O O O Sr In In O O O O In In Sr O O O O Sr In In O O O O In In Sr O O O O Sr In In O O O O In In Sr O O O O Sr In In O O O O In In Sr O O O O Sr In In O O O O In In Sr O O O O Sr In In O O O O In In Sr O O O O Sr In In O O O O In In Sr O O O La O La O O La O La O O La O La O O La O La O O La O La O O La O La O O La O La O O La O La O O La O La O O La O La O O La O La O O La O La O O La O La O O La O La O O La O La O", "substrate_atoms": 112, "positions_from_the_learned_potential_A": [[-2.45, -0.12, 6.63], [-4.09, -7.0, 7.23], [-5.73, -2.35, 7.37], [-5.73, -5.83, 7.74], [-4.09, -9.11, 7.61], [-4.1, -4.24, 7.83], [-4.09, -1.35, 8.84], [-5.73, -8.67, 9.22], [-5.73, -5.65, 9.84], [-5.73, -0.78, 10.21], [-4.09, -4.21, 10.21], [-4.09, -7.46, 10.68], [-5.73, -2.91, 10.85], [-4.09, -0.24, 11.49], [-4.09, -5.13, 12.2], [-5.73, -7.8, 12.78], [-4.09, -2.51, 12.95], [-4.09, -9.14, 13.42], [-5.73, -5.71, 13.48], [-5.73, -0.79, 13.84], [-5.73, -3.72, 14.46], [-4.09, -6.11, 14.95], [-4.09, -9.04, 15.57], [-4.09, -4.12, 15.93], [-5.73, -0.69, 15.99], [-5.73, -7.31, 16.46], [-4.09, -2.03, 16.63], [-5.73, -4.69, 17.21], [-5.73, -9.61, 17.96], [-4.09, -6.95, 18.54], [-5.73, -2.4, 18.71], [-5.73, -5.6, 19.18], [-4.09, -9.03, 19.24], [-4.09, -4.12, 19.6], [-4.09, -1.19, 20.22], [-5.73, -8.64, 20.7], [-5.73, -5.71, 21.32], [-5.73, -0.8, 21.69], [-4.09, -4.23, 21.74], [-4.09, -7.43, 22.22], [-5.73, -2.88, 22.39], [-4.09, -0.22, 22.97], [-4.08, -5.15, 23.7], [-5.73, -7.8, 24.36], [-4.11, -2.51, 24.42], [-4.1, -9.16, 24.95], [-5.7, -5.7, 24.98], [-5.76, -0.78, 25.42], [-5.68, -3.73, 25.96], [-4.04, -6.09, 26.44], [-4.18, -9.11, 27.18], [-4.0, -4.06, 27.45], [-5.82, -0.8, 27.61], [-5.67, -7.27, 27.91], [-4.08, -1.97, 28.19], [-5.63, -4.72, 28.7], [-5.73, -0.12, 6.63], [-7.37, -7.0, 7.23], [-2.46, -2.35, 7.37], [-2.46, -5.83, 7.74], [-7.37, -9.11, 7.61], [-7.37, -4.24, 7.83], [-0.82, -1.35, 8.84], [-9.01, -8.67, 9.22], [-2.46, -5.65, 9.84], [-2.46, -0.78, 10.21], [-7.37, -4.21, 10.21], [-7.37, -7.46, 10.68], [-2.46, -2.91, 10.85], [-0.82, -0.24, 11.49], [-7.37, -5.13, 12.2], [-9.01, -7.8, 12.78], [-7.37, -2.51, 12.95], [-7.37, -9.14, 13.42], [-2.46, -5.71, 13.48], [-2.46, -0.79, 13.84], [-2.46, -3.72, 14.46], [-7.37, -6.11, 14.95], [-7.37, -9.04, 15.57], [-7.37, -4.12, 15.93], [-2.46, -0.69, 15.99], [-2.46, -7.31, 16.46], [-0.82, -2.03, 16.63], [-2.46, -4.69, 17.21], [-9.01, -9.61, 17.96], [-7.37, -6.95, 18.54], [-2.46, -2.4, 18.71], [-2.46, -5.6, 19.18], [-7.37, -9.03, 19.24], [-7.37, -4.12, 19.6], [-0.82, -1.19, 20.22], [-9.01, -8.64, 20.7], [-2.46, -5.71, 21.32], [-2.46, -0.8, 21.69], [-7.37, -4.23, 21.74], [-7.37, -7.43, 22.22], [-2.46, -2.88, 22.39], [-0.82, -0.22, 22.97], [-7.35, -5.14, 23.72], [-9.01, -7.8, 24.36], [-7.36, -2.51, 24.45], [-7.4, -9.15, 24.96], [-2.44, -5.69, 24.96], [-2.48, -0.79, 25.3], [-2.45, -3.72, 25.94], [-7.33, -6.13, 26.44], [-7.37, -9.11, 27.15], [-7.31, -4.17, 27.4], [-2.51, -0.81, 27.39], [-2.44, -7.32, 27.82], [-0.93, -2.12, 27.96], [-2.32, -4.66, 28.79], [-7.91, -6.74, 47.13], [-6.86, -8.7, 46.46], [-5.68, -6.74, 44.9], [-7.81, -6.74, 43.37], [-6.76, -8.7, 42.67], [-7.8, -6.74, 40.9], [-6.75, -8.7, 40.21], [-5.63, -6.74, 38.68], [-7.78, -6.74, 37.14], [-6.74, -8.7, 36.46], [-7.76, -6.72, 34.71], [-6.69, -8.71, 34.03], [-5.54, -7.08, 32.49], [-7.62, -6.72, 31.13], [-6.47, -8.45, 29.92], [-4.63, -8.7, 47.13], [-0.31, -0.84, 46.46], [-8.95, -8.7, 44.9], [-4.54, -8.7, 43.37], [-6.76, -0.84, 42.67], [-4.52, -8.7, 40.9], [-6.75, -0.84, 40.21], [-8.9, -8.71, 38.68], [-4.51, -8.7, 37.14], [-6.74, -0.84, 36.46], [-4.46, -8.73, 34.76], [-6.72, -0.84, 33.98], [-8.69, -8.59, 32.35], [-4.33, -8.75, 31.06], [-6.27, -0.43, 29.71], [-1.36, -2.81, 47.13], [-6.86, -4.77, 46.46], [-5.68, -2.8, 44.9], [-1.26, -2.81, 43.37], [-6.76, -4.77, 42.67], [-1.25, -2.81, 40.9], [-6.75, -4.77, 40.21], [-5.63, -2.81, 38.68], [-1.23, -2.81, 37.14], [-6.74, -4.77, 36.46], [-1.28, -2.84, 34.55], [-6.77, -4.81, 33.9], [-5.7, -2.03, 32.16], [-7.41, -2.78, 30.51], [-6.49, -4.65, 31.42], [-4.63, -0.84, 47.13], [-3.58, -2.81, 46.46], [-2.4, -0.84, 44.9], [-4.54, -0.84, 43.37], [-3.49, -2.81, 42.67], [-4.52, -0.84, 40.9], [-3.48, -2.8, 40.21], [-2.35, -0.84, 38.68], [-4.51, -0.84, 37.14], [-3.46, -2.81, 36.46], [-4.47, -0.89, 34.68], [-3.46, -2.75, 33.78], [-2.26, -0.48, 32.46], [-4.25, -0.76, 30.84], [-3.06, -2.81, 31.16], [-4.63, -4.77, 47.13], [-3.58, -6.74, 46.46], [-2.4, -4.77, 44.9], [-4.54, -4.77, 43.37], [-3.49, -6.74, 42.67], [-4.52, -4.77, 40.9], [-3.48, -6.74, 40.21], [-2.35, -4.78, 38.68], [-4.51, -4.77, 37.14], [-3.46, -6.74, 36.46], [-4.56, -4.67, 34.56], [-3.49, -6.74, 34.03], [-2.5, -5.34, 32.42], [-4.17, -4.86, 30.72], [-3.45, -6.97, 29.93]], "relaxed_positions_A": [[-2.45, -0.12, 6.63], [-4.09, -7.0, 7.23], [-5.73, -2.35, 7.37], [-5.73, -5.83, 7.74], [-4.09, -9.11, 7.61], [-4.1, -4.24, 7.83], [-4.09, -1.35, 8.84], [-5.73, -8.67, 9.22], [-5.73, -5.65, 9.84], [-5.73, -0.78, 10.21], [-4.09, -4.21, 10.21], [-4.09, -7.46, 10.68], [-5.73, -2.91, 10.85], [-4.09, -0.24, 11.49], [-4.09, -5.13, 12.2], [-5.73, -7.8, 12.78], [-4.09, -2.51, 12.95], [-4.09, -9.14, 13.42], [-5.73, -5.71, 13.48], [-5.73, -0.79, 13.84], [-5.73, -3.72, 14.46], [-4.09, -6.11, 14.95], [-4.09, -9.04, 15.57], [-4.09, -4.12, 15.93], [-5.73, -0.69, 15.99], [-5.73, -7.31, 16.46], [-4.09, -2.03, 16.63], [-5.73, -4.69, 17.21], [-5.73, -9.61, 17.96], [-4.09, -6.95, 18.54], [-5.73, -2.4, 18.71], [-5.73, -5.6, 19.18], [-4.09, -9.03, 19.24], [-4.09, -4.12, 19.6], [-4.09, -1.19, 20.22], [-5.73, -8.64, 20.7], [-5.73, -5.71, 21.32], [-5.73, -0.8, 21.69], [-4.09, -4.23, 21.74], [-4.09, -7.43, 22.22], [-5.73, -2.88, 22.39], [-4.09, -0.22, 22.97], [-4.08, -5.15, 23.68], [-5.73, -7.81, 24.32], [-4.1, -2.51, 24.43], [-4.1, -9.15, 24.95], [-5.69, -5.71, 24.98], [-5.76, -0.77, 25.41], [-5.68, -3.73, 25.94], [-4.03, -6.1, 26.42], [-4.18, -9.09, 27.16], [-3.99, -4.06, 27.45], [-5.82, -0.78, 27.61], [-5.66, -7.26, 27.94], [-4.09, -1.96, 28.14], [-5.63, -4.71, 28.67], [-5.73, -0.12, 6.63], [-7.37, -7.0, 7.23], [-2.46, -2.35, 7.37], [-2.46, -5.83, 7.74], [-7.37, -9.11, 7.61], [-7.37, -4.24, 7.83], [-0.82, -1.35, 8.84], [-9.01, -8.67, 9.22], [-2.46, -5.65, 9.84], [-2.46, -0.78, 10.21], [-7.37, -4.21, 10.21], [-7.37, -7.46, 10.68], [-2.46, -2.91, 10.85], [-0.82, -0.24, 11.49], [-7.37, -5.13, 12.2], [-9.01, -7.8, 12.78], [-7.37, -2.51, 12.95], [-7.37, -9.14, 13.42], [-2.46, -5.71, 13.48], [-2.46, -0.79, 13.84], [-2.46, -3.72, 14.46], [-7.37, -6.11, 14.95], [-7.37, -9.04, 15.57], [-7.37, -4.12, 15.93], [-2.46, -0.69, 15.99], [-2.46, -7.31, 16.46], [-0.82, -2.03, 16.63], [-2.46, -4.69, 17.21], [-9.01, -9.61, 17.96], [-7.37, -6.95, 18.54], [-2.46, -2.4, 18.71], [-2.46, -5.6, 19.18], [-7.37, -9.03, 19.24], [-7.37, -4.12, 19.6], [-0.82, -1.19, 20.22], [-9.01, -8.64, 20.7], [-2.46, -5.71, 21.32], [-2.46, -0.8, 21.69], [-7.37, -4.23, 21.74], [-7.37, -7.43, 22.22], [-2.46, -2.88, 22.39], [-0.82, -0.22, 22.97], [-7.35, -5.14, 23.7], [-9.01, -7.8, 24.32], [-7.36, -2.51, 24.46], [-7.39, -9.15, 24.96], [-2.44, -5.7, 24.95], [-2.47, -0.79, 25.29], [-2.45, -3.73, 25.92], [-7.33, -6.13, 26.42], [-7.37, -9.1, 27.13], [-7.3, -4.16, 27.39], [-2.51, -0.79, 27.39], [-2.43, -7.31, 27.84], [-0.93, -2.11, 27.93], [-2.32, -4.68, 28.77], [-7.91, -6.73, 47.16], [-6.86, -8.7, 46.5], [-5.68, -6.73, 44.93], [-7.82, -6.73, 43.4], [-6.77, -8.7, 42.7], [-7.8, -6.73, 40.93], [-6.76, -8.7, 40.25], [-5.63, -6.74, 38.71], [-7.79, -6.73, 37.18], [-6.74, -8.7, 36.49], [-7.76, -6.71, 34.71], [-6.69, -8.71, 34.06], [-5.55, -7.05, 32.48], [-7.64, -6.71, 31.14], [-6.49, -8.45, 29.92], [-4.64, -8.7, 47.16], [-0.31, -0.83, 46.5], [-8.96, -8.7, 44.93], [-4.55, -8.7, 43.4], [-6.77, -0.83, 42.7], [-4.53, -8.7, 40.93], [-6.76, -0.83, 40.25], [-8.91, -8.7, 38.71], [-4.51, -8.7, 37.18], [-6.74, -0.83, 36.49], [-4.46, -8.72, 34.76], [-6.72, -0.84, 34.01], [-8.7, -8.59, 32.35], [-4.35, -8.74, 31.09], [-6.29, -0.41, 29.69], [-1.36, -2.8, 47.16], [-6.86, -4.77, 46.5], [-5.68, -2.8, 44.93], [-1.27, -2.8, 43.4], [-6.77, -4.77, 42.7], [-1.25, -2.8, 40.93], [-6.76, -4.76, 40.25], [-5.63, -2.8, 38.71], [-1.24, -2.8, 37.18], [-6.74, -4.77, 36.49], [-1.28, -2.83, 34.56], [-6.78, -4.8, 33.93], [-5.76, -2.02, 32.15], [-7.44, -2.76, 30.52], [-6.51, -4.64, 31.41], [-4.64, -0.83, 47.16], [-3.59, -2.8, 46.5], [-2.41, -0.83, 44.93], [-4.55, -0.83, 43.4], [-3.49, -2.8, 42.7], [-4.53, -0.83, 40.93], [-3.48, -2.8, 40.25], [-2.36, -0.84, 38.71], [-4.51, -0.83, 37.18], [-3.47, -2.8, 36.49], [-4.48, -0.89, 34.69], [-3.46, -2.75, 33.82], [-2.28, -0.49, 32.46], [-4.28, -0.74, 30.86], [-3.09, -2.8, 31.12], [-4.64, -4.77, 47.16], [-3.59, -6.73, 46.5], [-2.41, -4.76, 44.93], [-4.55, -4.77, 43.4], [-3.49, -6.73, 42.7], [-4.53, -4.77, 40.93], [-3.48, -6.73, 40.25], [-2.36, -4.77, 38.71], [-4.51, -4.77, 37.18], [-3.47, -6.73, 36.49], [-4.56, -4.67, 34.57], [-3.49, -6.72, 34.06], [-2.52, -5.32, 32.43], [-4.21, -4.85, 30.74], [-3.51, -6.96, 29.92]], "largest_force_eV_per_A": 0.042}, "run_times": ["structure search with the learned potential PET-MAD and D3 (187 atoms): 276 s on 16 vCPUs (AMD EPYC).", "r²SCAN+rVV10 potentials and edges of a bulk crystal in our DFT code, 2 runs (5 to 28 atoms): 6 to 10 s each on 16 vCPUs (AMD EPYC).", "HSE06 band edges of a bulk crystal in our DFT code (28 atoms): 8 s on 60 vCPUs (AMD EPYC).", "HSE06 band edges of a bulk crystal in our DFT code (5 atoms): 7 s on 16 vCPUs (AMD EPYC).", "r²SCAN+rVV10 relaxation of a slab in our DFT code, 3 runs (75 to 187 atoms): 45 to 854 s each on 16 vCPUs (AMD EPYC, Intel Xeon).", "r²SCAN+rVV10 single point of a slab in our DFT code, 3 runs (75 to 187 atoms): 19 to 372 s each on 16 vCPUs (AMD EPYC, Intel Xeon)."]}